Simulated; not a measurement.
{"series": "A film of wurtzite Al₀.₆₇Sc₀.₃₃N (0001), 8 cation planes thick, at the polar bulk's lattice, between Pt(111) electrodes, polarised upwards, with one added N atom", "what_changes": "the defect's depth, from the bottom", "about": "These values are gathered from the members' own records, and the series may have further members that aren't given here. A pair of members is compared in the methods that have both. The methods disagree on it if two put it in opposite orders, each by more than any stated margin, and it's otherwise too close to tell if one is within that margin. Signs are counted likewise. A percentage is null where the mean size is within the margin. Agreement between methods doesn't show that they're right.", "quantities": [{"quantity": "the energy to make the defect, in eV, against half of N₂", "methods_and_checks": ["Each is a shorted, periodic stack at 0 K, relaxed in r²SCAN+rVV10 in VASP from one domain, with interfaces that the learned potential PET-MAD proposed. The other methods are single points on that structure. The electrodes are strained onto the film, by amounts and in cells that can differ between members. An alloy is one ordered arrangement. A stack with an electrode of pure Fe, Co or Ni has collinear spin, and any other has no spin, even if it's magnetic. A defect can trade electrons with the electrodes, and a charged one is then a sheet of charge, which can cost more than a dilute one would. These energies have no measured values to be checked against. Faces of nearly the same energy can have very different barriers, and the search can miss a lower one. Between HfO₂, Hf₀.₅Zr₀.₅O₂ and ZrO₂ on one electrode, beyond the usual shift between those films, 30% of the barriers differed by over 0.25 eV (14% of their mean), and the worst by 2.5 eV, which can reverse the change on switching. So such a difference may come from the face that was found, and not from the film or electrode."], "members": [{"member": "in the bottom electrode", "note": "There is one in 55 Å², and the atom is -4.1 Å above the bottom cation plane.", "r²SCAN+rVV10": 0.91, "PBEsol": 0.9, "LDA": 0.51, "RPBE": 1.62}, {"member": "in the layer of cation plane 2", "note": "There is one in 55 Å², and the atom is 2.8 Å above the bottom cation plane.", "r²SCAN+rVV10": 2.71, "PBEsol": 2.46, "LDA": 2.11, "RPBE": 3.03}, {"member": "in the layer of cation plane 3", "note": "There is one in 55 Å², and the atom is 5.3 Å above the bottom cation plane.", "r²SCAN+rVV10": 3.05, "PBEsol": 2.77, "LDA": 2.37, "RPBE": 3.44}, {"member": "in the layer of cation plane 4", "note": "There is one in 55 Å², and the atom is 7.1 Å above the bottom cation plane.", "r²SCAN+rVV10": 3.13, "PBEsol": 2.91, "LDA": 2.46, "RPBE": 3.75}, {"member": "in the layer of cation plane 5", "note": "There is one in 55 Å², and the atom is 9.6 Å above the bottom cation plane.", "r²SCAN+rVV10": 3.17, "PBEsol": 2.94, "LDA": 2.51, "RPBE": 3.75}, {"member": "in the layer of cation plane 6", "note": "There is one in 55 Å², and the atom is 12.8 Å above the bottom cation plane.", "r²SCAN+rVV10": 3.07, "PBEsol": 2.76, "LDA": 2.35, "RPBE": 3.48}, {"member": "in the layer of cation plane 7", "note": "There is one in 55 Å², and the atom is 15.4 Å above the bottom cation plane.", "r²SCAN+rVV10": 2.86, "PBEsol": 2.56, "LDA": 2.13, "RPBE": 3.34}, {"member": "in the top electrode", "note": "There is one in 55 Å², and the atom is 21.3 Å above the bottom cation plane.", "r²SCAN+rVV10": 0.69, "PBEsol": 0.65, "LDA": 0.21, "RPBE": 1.54}], "agreement": {"margin": 0.05, "all methods": {"on_each_member's_sign": {"agree": 8, "disagree": 0}, "on_each_pair's_order": {"agree": 25, "disagree": 0, "too_close_to_tell": 3}}, "PBEsol against r²SCAN+rVV10": {"on_each_member's_sign": {"agree": 8, "disagree": 0}, "on_each_pair's_order": {"agree": 26, "disagree": 0, "too_close_to_tell": 2}, "mean_difference": -0.205, "mean_absolute_difference_as_percent_of_the_mean_size": 8.4, "mean_absolute_difference_in_changes_between_members_as_percent_of_their_mean_size": 12.1}, "LDA against r²SCAN+rVV10": {"on_each_member's_sign": {"agree": 8, "disagree": 0}, "on_each_pair's_order": {"agree": 25, "disagree": 0, "too_close_to_tell": 3}, "mean_difference": -0.617, "mean_absolute_difference_as_percent_of_the_mean_size": 25.2, "mean_absolute_difference_in_changes_between_members_as_percent_of_their_mean_size": 12.6}, "RPBE against r²SCAN+rVV10": {"on_each_member's_sign": {"agree": 8, "disagree": 0}, "on_each_pair's_order": {"agree": 26, "disagree": 0, "too_close_to_tell": 2}, "mean_difference": 0.545, "mean_absolute_difference_as_percent_of_the_mean_size": 22.3, "mean_absolute_difference_in_changes_between_members_as_percent_of_their_mean_size": 20.3}}}]}